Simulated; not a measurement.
{"formula": "EuAlH5", "space_group": "P2_12_12_1", "property": "effective masses", "method": {"name": "r²SCAN without spin–orbit coupling or phonons, as the bare bands' conductivity masses, averaged over each edge's carriers at 300 K", "program": "The DFT code and BoltzTraP2 26.3.1", "known_error": "We have no test on magnets or on bands as narrow as its holes', whose masses depend strongly on the functional, and whose real carriers often hop as small polarons."}, "notes": ["A carrier's mass is the harmonic mean over directions.", "The distance to the next band is the least at one k-point, among the states within 0.1 eV of the edge.", "A density-of-states mass is that of one band with both spins which would hold as many carriers.", "Spin–orbit coupling on its heavy atoms can change the masses markedly.", "Spin–orbit coupling splits a degenerate valence top, and can make the holes' density-of-states mass lighter.", "The moments are held in their order, which a real crystal may have lost at 300 K. Another order, even of nearly the same energy, can halve or double a heavy mass.", "r²SCAN puts europium's filled 4f states too high, so the holes here may be theirs where a real crystal's aren't.", "Coordinates of k are in the reciprocal axes of the conventional cell.", "The remaining notes are on the crystal's structure and ground state.", "r²SCAN can make the volume of a compound of divalent Eu 5% too small.", "r²SCAN puts europium's filled 4f states too high, so the real gap may be much wider than r²SCAN's.", "r²SCAN can choose the wrong magnetic order, or give one to a crystal that really has none."], "caution": "Some of these results are doubtful; see the notes after them.", "structure": {"cell": {"a": 4.404, "b": 5.088, "c": 12.444}, "sites": [["Eu", "4a", 0.2115, 0.1396, 0.3408], ["Al", "4a", 0.1809, 0.1259, 0.0847], ["H", "4a", 0.02, 0.8859, 0.011], ["H", "4a", 0.0193, 0.8704, 0.4925], ["H", "4a", 0.125, 0.628, 0.3271], ["H", "4a", 0.1688, 0.1014, 0.6717], ["H", "4a", 0.1889, 0.6174, 0.6608]], "relaxed_in": "r²SCAN", "starting_structure": "a guess, made by putting other elements into another crystal's structure, and relaxing or resizing it with learned potentials"}, "values": {"electron_mass_mₑ": 0.65, "electron_masses_by_direction_mₑ": {"along a": 0.43, "along b": 0.58, "along c": 1.7}, "electron_density_of_states_mass_mₑ": 0.75, "effective_density_of_conduction_states_at_300_K_per_cm3": 1.6e+19, "conduction_bottom_at": "near k = (0, 0.35, 0)", "distance_to_the_next_conduction_band_of_its_spin_eV": 0.12, "distance_to_the_conduction_bottom_of_the_other_spin_eV": 0.57, "hole_mass_mₑ": 4.7, "hole_masses_by_direction_mₑ": {"along b": 3.5, "along a": 5.5, "along c": 5.9}, "hole_density_of_states_mass_mₑ": 7.2, "effective_density_of_valence_states_at_300_K_per_cm3": 4.8e+20, "valence_top_at": "zone-boundary point k = (0, 0, 0.5)", "distance_to_the_next_valence_band_of_its_spin_eV": 0.0, "distance_to_the_valence_top_of_the_other_spin_eV": 2.94}, "ground_state": {"method": "r²SCAN", "program": "dft", "energy_above_hull_meV_per_atom": 0, "magnetic_order": "ferromagnetic"}, "notes_on_the_results": {"notes": ["Two bands of one spin meet at the valence top, to within 5 meV.", "The gap of these bands, 0.61 eV, is well under HSE06's, 2.23, so their edges may be other states than the real ones, or have other shapes.", "The remaining notes are on the crystal's structure and ground state.", "Learned potentials relaxed some other structures of this formula and put them higher, and DFT didn't calculate them, so one may still be lower."]}, "run_times": {"this_property": ["r²SCAN single point with band energies, 7 runs (28 atoms, 168 k-points, spin-polarised): from 24 s (bands at 46 k-points) to 63 s (bands at 320 k-points) on 16 vCPUs (AMD EPYC), summing to 4.7 min.", "BoltzTraP2, band interpolation and Boltzmann transport (28 atoms, 30 bands, 562 irreducible k-points): 32 s on 4 vCPUs (Intel Xeon).", "Together these used 78 vCPU-minutes."]}}